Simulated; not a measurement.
{"series": "Interstitials diffusing along the coincidence interface of tetragonal MoSi2(110) with N-terminated wurtzite AlN(000-1)", "what_changes": "the moving element", "about": "These values are gathered from the members' own records, and the series may have further members that aren't given here. A pair of members is compared in the methods that have both. The methods disagree on it if two put it in opposite orders, each by more than any stated margin, and it's otherwise too close to tell if one is within that margin. Signs are counted likewise. A percentage is null where the mean size is within the margin. Agreement between methods doesn't show that they're right.", "quantities": [{"quantity": "migration barrier in the easiest direction, in eV", "methods_and_checks": ["r²SCAN forms and saddles in the DFT code, from a learned potential's search, with the other methods as single points on those structures, scaled to their own lattices. They're at 0 K, with one defect in a small periodic cell. Each migration barrier counts from the lowest state in its own cell, so an interface that binds the mover can have a higher one than the crystal and still carry more. A migration barrier leaves out the cost of forming the defect. Antisites weren't sought beside a guest, while one of the host's own defects stands for any small group that was found with that atom less or more. Guests weren't tried inside the liner or cap. This sort missed its lab check, of activation energies along wires' interfaces. Differences between liners or caps were off by 0.39 eV, or 128% of their measured size. Real liners and caps are often amorphous, and ours are crystals."], "members": [{"member": "C as an interstitial", "r²SCAN": 1.17, "PBEsol": 1.17, "RPBE": 1.04}, {"member": "N as an interstitial", "r²SCAN": 1.35, "PBEsol": 1.24, "RPBE": 1.26}, {"member": "O as an interstitial", "r²SCAN": 1.4, "PBEsol": 1.18, "RPBE": 1.22}, {"member": "the Si interstitial", "r²SCAN": 1.52, "PBEsol": 1.34, "RPBE": 1.34}, {"member": "the Mo interstitial", "note": "At the interface its lowest form is Mo on Si and what that has displaced, which in r²SCAN is 1.20 eV under the lowest listed one with no antisite. For the Mo interstitial, at the interface: its lowest form has an atom on another element's site, and might come apart.", "r²SCAN": 2.32, "PBEsol": 2.0, "RPBE": 2.09}], "agreement": {"margin": 0.05, "all methods": {"on_each_member's_sign": {"agree": 5, "disagree": 0}, "on_each_pair's_order": {"agree": 8, "disagree": 0, "too_close_to_tell": 2}}, "PBEsol against r²SCAN": {"on_each_member's_sign": {"agree": 5, "disagree": 0}, "on_each_pair's_order": {"agree": 8, "disagree": 0, "too_close_to_tell": 2}, "mean_difference": -0.166, "mean_absolute_difference_as_percent_of_the_mean_size": 10.7, "mean_absolute_difference_in_changes_between_members_as_percent_of_their_mean_size": 30.4}, "RPBE against r²SCAN": {"on_each_member's_sign": {"agree": 5, "disagree": 0}, "on_each_pair's_order": {"agree": 9, "disagree": 0, "too_close_to_tell": 1}, "mean_difference": -0.162, "mean_absolute_difference_as_percent_of_the_mean_size": 10.4, "mean_absolute_difference_in_changes_between_members_as_percent_of_their_mean_size": 13.4}}}, {"quantity": "segregation energy of the lowest state, in eV (negative where it's bound)", "methods_and_checks": ["r²SCAN forms and saddles in the DFT code, from a learned potential's search, with the other methods as single points on those structures, scaled to their own lattices. They're at 0 K, with one defect in a small periodic cell. Each migration barrier counts from the lowest state in its own cell, so an interface that binds the mover can have a higher one than the crystal and still carry more. A migration barrier leaves out the cost of forming the defect. Antisites weren't sought beside a guest, while one of the host's own defects stands for any small group that was found with that atom less or more. Guests weren't tried inside the liner or cap. This sort missed its lab check, of activation energies along wires' interfaces. Differences between liners or caps were off by 0.39 eV, or 128% of their measured size. Real liners and caps are often amorphous, and ours are crystals. The perfect crystal's energy, from which a segregation energy counts, is corrected to a cell of 432 sites, by a method's own change there, or else by that of r²SCAN (or RPBE, for RPBE+D4). In MoSi2 and WSi2 a defect's energy can converge slowly with the cell's size. So a weak binding's sign may differ at a lower coverage. "], "members": [{"member": "C as an interstitial", "r²SCAN": -3.57, "PBEsol": -3.34, "RPBE": -3.15}, {"member": "N as an interstitial", "r²SCAN": -3.89, "PBEsol": -3.5, "RPBE": -3.43}, {"member": "O as an interstitial", "r²SCAN": -4.56, "PBEsol": -4.11, "RPBE": -4.15}, {"member": "the Si interstitial", "r²SCAN": -4.94, "PBEsol": -4.83, "RPBE": -4.61}, {"member": "the Mo interstitial", "note": "At the interface its lowest form is Mo on Si and what that has displaced, which in r²SCAN is 1.20 eV under the lowest listed one with no antisite. For the Mo interstitial, at the interface: its lowest form has an atom on another element's site, and might come apart.", "r²SCAN": -7.13, "PBEsol": -6.86, "RPBE": -6.5}], "agreement": {"margin": 0.05, "all methods": {"on_each_member's_sign": {"agree": 5, "disagree": 0}, "on_each_pair's_order": {"agree": 10, "disagree": 0}}, "PBEsol against r²SCAN": {"on_each_member's_sign": {"agree": 5, "disagree": 0}, "on_each_pair's_order": {"agree": 10, "disagree": 0}, "mean_difference": 0.29, "mean_absolute_difference_as_percent_of_the_mean_size": 6.0, "mean_absolute_difference_in_changes_between_members_as_percent_of_their_mean_size": 10.3}, "RPBE against r²SCAN": {"on_each_member's_sign": {"agree": 5, "disagree": 0}, "on_each_pair's_order": {"agree": 10, "disagree": 0}, "mean_difference": 0.45, "mean_absolute_difference_as_percent_of_the_mean_size": 9.3, "mean_absolute_difference_in_changes_between_members_as_percent_of_their_mean_size": 8.0}}}, {"quantity": "migration barrier in the easiest direction less the perfect crystal's, in eV", "methods_and_checks": ["r²SCAN forms and saddles in the DFT code, from a learned potential's search, with the other methods as single points on those structures, scaled to their own lattices. They're at 0 K, with one defect in a small periodic cell. Each migration barrier counts from the lowest state in its own cell, so an interface that binds the mover can have a higher one than the crystal and still carry more. A migration barrier leaves out the cost of forming the defect. Antisites weren't sought beside a guest, while one of the host's own defects stands for any small group that was found with that atom less or more. Guests weren't tried inside the liner or cap. This sort missed its lab check, of activation energies along wires' interfaces. Differences between liners or caps were off by 0.39 eV, or 128% of their measured size. Real liners and caps are often amorphous, and ours are crystals."], "members": [{"member": "C as an interstitial", "r²SCAN": 0.65, "RPBE": 0.68}, {"member": "N as an interstitial", "r²SCAN": 0.39, "PBEsol": 0.3, "RPBE": 0.39}, {"member": "O as an interstitial", "r²SCAN": 0.54, "PBEsol": 0.31, "RPBE": 0.4}, {"member": "the Si interstitial", "r²SCAN": 1.1, "PBEsol": 0.92, "RPBE": 0.95}, {"member": "the Mo interstitial", "note": "At the interface its lowest form is Mo on Si and what that has displaced, which in r²SCAN is 1.20 eV under the lowest listed one with no antisite. For the Mo interstitial, at the interface: its lowest form has an atom on another element's site, and might come apart."}]}, {"quantity": "activation energy of that mover's dilute flux in the easiest direction less the perfect crystal's, in eV (with the segregation energy counted)", "methods_and_checks": ["r²SCAN forms and saddles in the DFT code, from a learned potential's search, with the other methods as single points on those structures, scaled to their own lattices. They're at 0 K, with one defect in a small periodic cell. Each migration barrier counts from the lowest state in its own cell, so an interface that binds the mover can have a higher one than the crystal and still carry more. A migration barrier leaves out the cost of forming the defect. Antisites weren't sought beside a guest, while one of the host's own defects stands for any small group that was found with that atom less or more. Guests weren't tried inside the liner or cap. This sort missed its lab check, of activation energies along wires' interfaces. Differences between liners or caps were off by 0.39 eV, or 128% of their measured size. Real liners and caps are often amorphous, and ours are crystals. The perfect crystal's energy, from which a segregation energy counts, is corrected to a cell of 432 sites, by a method's own change there, or else by that of r²SCAN (or RPBE, for RPBE+D4). In MoSi2 and WSi2 a defect's energy can converge slowly with the cell's size. So a weak binding's sign may differ at a lower coverage. "], "members": [{"member": "C as an interstitial", "r²SCAN": -2.93, "PBEsol": -2.57, "RPBE": -2.47}, {"member": "N as an interstitial", "r²SCAN": -3.49, "PBEsol": -3.2, "RPBE": -3.04}, {"member": "O as an interstitial", "r²SCAN": -4.01, "PBEsol": -3.8, "RPBE": -3.74}, {"member": "the Si interstitial", "r²SCAN": -3.84, "PBEsol": -3.91, "RPBE": -3.66}, {"member": "the Mo interstitial", "note": "At the interface its lowest form is Mo on Si and what that has displaced, which in r²SCAN is 1.20 eV under the lowest listed one with no antisite. For the Mo interstitial, at the interface: its lowest form has an atom on another element's site, and might come apart.", "r²SCAN": -6.2, "PBEsol": -6.09, "RPBE": -5.67}], "agreement": {"margin": 0.05, "all methods": {"on_each_member's_sign": {"agree": 5, "disagree": 0}, "on_each_pair's_order": {"agree": 9, "disagree": 1}}, "PBEsol against r²SCAN": {"on_each_member's_sign": {"agree": 5, "disagree": 0}, "on_each_pair's_order": {"agree": 9, "disagree": 1}, "mean_difference": 0.18, "mean_absolute_difference_as_percent_of_the_mean_size": 5.1, "mean_absolute_difference_in_changes_between_members_as_percent_of_their_mean_size": 14.7}, "RPBE against r²SCAN": {"on_each_member's_sign": {"agree": 5, "disagree": 0}, "on_each_pair's_order": {"agree": 10, "disagree": 0}, "mean_difference": 0.378, "mean_absolute_difference_as_percent_of_the_mean_size": 9.2, "mean_absolute_difference_in_changes_between_members_as_percent_of_their_mean_size": 12.6}}}]}